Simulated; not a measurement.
{"property": "structure and energy of a dislocation's core", "host": "SiC", "host_structure": "zinc-blende", "dislocation": "90° Shockley partial", "burgers_vector": "1/6⟨112⟩, 1.78 Å long", "line": "⟨110⟩", "glide_plane": "{111}", "form": "glide set, with the double-period reconstruction", "series": "The 90° Shockley partial by host and by form, and the dislocations of 3C-SiC.", "cell": "A periodic cell of 288 atoms, 6.2 Å long along the line, has two straight dislocations of opposite sign, joined by a ribbon of intrinsic stacking fault. Each lies 15 Å from the nearest other, and the cell was strained to cancel its mean stress, except along the line. The two cores are chemically unlike.", "method": "Plane-wave PAW DFT, at 0 K, with no vibrations or spin–orbit coupling. Every run has a cutoff of 330 eV (the middle of its fade, and below the program's default for many elements) and Gaussian smearing of 0.01 eV. r²SCAN relaxed the structures, at its own lattice. The values in HSE06 and a dielectric-dependent r²SCAN hybrid (15.3% exact exchange, which is 1/ε∞ in r²SCAN) are single points on those. Each supercell's energy follows the DFT code's search for lower electronic states, magnetic ones included. Forces are under 0.005 eV/Å on a 1×1×2 k-mesh that is shifted by a quarter step. The final energies and bands are on Γ-centred meshes, of 1×1×6 in r²SCAN, and 1×1×4 in HSE06 and the dielectric-dependent r²SCAN hybrid.", "search": "Classical potentials, fitted to other crystals of this sort or to this one, relaxed 708 starts from elasticity, some after heating. DFT relaxed 3 of their low or well-known forms. The learned potential PET-MAD then relaxed 320 random leaps from the lowest, and DFT relaxed 1 of its other forms. Only neutral, stoichiometric cells of this period were tried.", "definition": "Energies are for each Å of one dislocation, as the mean of the two. The excess is over the same atoms in the perfect crystal, and depends on this cell. The core's energy is that less the array's anisotropic elastic energy and the fault's, such that a lone dipole of width d along x has 2 E_core + 2 K ln(d/b) + γd. So it depends on the choice of b as the core's radius. The excess volume is the cell's over the crystal's for the same atoms, at the crystal's length along the line. Forms are compared by the core's energy, with r²SCAN's elastic and fault energies in every method.", "known_errors": "This kind of calculation missed its check against measurements. Only 4 of 11 HSE06 level depths were within a factor of 1.5 (median error 61%), and those of partials in CdTe, ZnSe and GaN, which charge each other in these cells, were 680–850% too deep. r²SCAN matched 9 of 11 imaged forms, no better than guessing, missing AlN's edge and GaN's mixed core. Two spacings in CdTe were 1% and 11% too wide. Energies and bond lengths are unchecked. For the lowest forms of 12 partials and Lomer dislocations, a cell with 1.8 times the atoms changed the core's energy by 0.005 eV/Å (2%) on average, and the array's HSE06 gap by 0.05 eV (5%). Split and metallic cores can change several times as much. In 19 random cases, twice as many leaps from another seed found a lower form twice, by up to 0.015 eV/Å (4%), and once missed the first search's, by 0.07 eV/Å (12%). In 58 tests of r²SCAN, PBEsol and RPBE on small cells, these settings gave forces within 0.5% of those at 600 eV with the default cores.", "excess_energy_eV_per_ang": {"r²SCAN": 1.337, "HSE06": 1.314, "dielectric-dependent r²SCAN hybrid": 1.373}, "agreement": "They span 0.059 eV/Å, or 4% of their mean size.", "in_r²SCAN": {"core_energy_eV_per_ang": 0.554, "elastic_energy_eV_per_ang": 0.775, "prefactor_K_eV_per_ang": 0.378, "fault_energy_mJ_per_m2": 15, "excess_volume_ang3_per_ang": 0.7, "crystal": {"lattice_ang": {"a": 4.356}, "stiffness_GPa": {"C11": 413, "C12": 134, "C44": 260}}}, "forms": {"energy_over_r²SCAN's_lowest_form_eV_per_ang": {"glide set, with the double-period reconstruction": {"r²SCAN": 0.0, "HSE06": 0.0, "dielectric-dependent r²SCAN hybrid": 0.0}, "glide set, with the single-period reconstruction": {"r²SCAN": 0.083, "HSE06": 0.083, "dielectric-dependent r²SCAN hybrid": 0.084}}, "agreement": "No method puts another form more than 0.005 eV/Å below r²SCAN's lowest.", "starts_that_gave_no_form_of_their_own": {"glide set, unreconstructed": "It became like the form: glide set, with the single-period reconstruction."}}, "Kohn_Sham_levels": {"about": "In eV above the perfect crystal's valence edge, as the potential at the atoms farthest from the cores places it, and at the mesh's k-points. Each lowest_empty_level includes any fall that r²SCAN finds on a mesh with 3×3 points across the line, which catches valleys away from Γ. They include the shifts from the array's strain and its fault. Where has_gap is false, bands overlap or are partly filled. bands has up to four filled and four empty ones that reach into the gap (in a magnetic cell each is one spin's), each as its lowest and highest level, its filling, and at its end nearest mid-gap its shares within 2.3 bonds of the C core and the Si core (where an even spread gives 0.12).", "r²SCAN": {"crystal's_gap": 1.72, "highest_filled_level": 0.52, "lowest_empty_level": 1.78, "has_gap": true}, "HSE06": {"crystal's_gap": 2.23, "highest_filled_level": 0.55, "lowest_empty_level": 2.29, "has_gap": true, "bands": [[0.04, 0.14, 1.0, 0.0, 0.82], [0.18, 0.55, 1.0, 0.01, 0.77]]}, "dielectric-dependent r²SCAN hybrid": {"crystal's_gap": 2.6, "highest_filled_level": 0.56, "lowest_empty_level": 2.66, "has_gap": true}}, "structure_in_r²SCAN": {"about": "z is along the line, and y normal to {111}. The atoms nearest to a core are given as element, x, y and z in Å from its middle, and Löwdin charge in e (less the cell's mean). Atoms count as bonded within 1.2 times the crystal's bond, and like ones that share no unlike neighbour within 1.22 times their covalent radii's sum and 1.4 bonds (1.5 if both lack a neighbour). A core is named after the element of most of its oddly bonded atoms.", "cell_ang": [[15.09, -15.14, 0.02], [16.91, 15.14, -0.02], [0.0, 0.0, 6.16]], "C core": {"period_ang": 6.16, "in_6.16_ang_of_line": {"rings_of_3_4_5_or_7_atoms": {"5": 4, "7": 8}, "atoms_without_their_four_usual_neighbours": {"C bonded to 1 C and 3 Si": 4}}, "shortest_and_longest_bonds_ang": {"Si–C": [1.82, 2.01], "C–C": [1.68, 1.69]}, "least_and_greatest_bond_angle_deg": [92, 136], "least_and_greatest_Voronoi_volume_percent_over_the_crystal's": [-8.1, 7.3], "electron's_potential_energy_around_it_over_the_far_atoms'_eV": -0.03, "atoms": ["C -0.53 -0.14 3.74 -0.73", "C 0.69 -0.12 0.61 -0.73", "Si -0.45 0.61 1.87 1.01", "Si 0.62 0.64 4.96 1.02", "Si 0.15 -1.95 0.18 1.04", "Si -0.01 -1.97 3.27 1.05", "C -2.07 -0.12 4.41 -0.77", "C -2.20 0.00 1.49 -1.05", "C 2.22 -0.11 1.32 -0.78", "C 2.36 0.00 4.55 -1.06", "C 0.01 2.49 1.66 -1.01", "C 0.19 2.52 4.75 -1.01", "C 0.91 -2.60 4.75 -1.08", "C 0.89 -2.62 1.72 -1.06", "Si -2.86 0.64 6.05 1.00", "C -1.62 -2.52 0.03 -1.06", "Si -2.45 -1.89 1.56 1.07", "Si -3.03 0.65 3.02 1.05", "Si 3.03 0.64 2.97 1.01", "C -1.69 -2.64 3.09 -1.09", "Si -2.46 -1.95 4.62 1.06", "Si 2.59 -1.89 4.64 1.07", "Si -0.83 3.14 0.07 1.02", "Si -0.84 3.14 3.19 1.01", "Si 2.60 -1.95 1.56 1.06", "Si 3.20 0.64 6.09 1.06"]}, "Si core": {"period_ang": 6.16, "in_6.16_ang_of_line": {"rings_of_3_4_5_or_7_atoms": {"5": 4, "7": 8}, "atoms_without_their_four_usual_neighbours": {"Si bonded to 3 C and 1 Si": 4}}, "shortest_and_longest_bonds_ang": {"Si–C": [1.84, 2.04], "Si–Si": [2.34, 2.34]}, "least_and_greatest_bond_angle_deg": [94, 134], "least_and_greatest_Voronoi_volume_percent_over_the_crystal's": [-5.2, 13.9], "electron's_potential_energy_around_it_over_the_far_atoms'_eV": -0.01, "atoms": ["C 0.35 0.01 2.89 -1.03", "Si 0.07 0.79 1.17 0.77", "C -0.92 0.00 5.96 -1.03", "Si -0.64 0.80 4.25 0.77", "Si -0.14 -1.82 3.02 1.01", "Si -0.42 -1.85 6.09 1.02", "Si 2.12 0.63 3.09 1.05", "Si 2.17 0.79 0.14 0.73", "C 0.67 -2.45 1.45 -0.99", "C 0.66 -2.45 4.62 -1.01", "C -0.29 2.60 1.47 -1.06", "C -0.31 2.61 4.55 -1.07", "Si -2.69 0.65 0.02 1.06", "C 2.83 0.02 4.69 -1.02", "Si -2.73 0.79 3.22 0.76", "C 3.01 -0.01 1.59 -1.06", "Si 2.55 -1.87 4.65 1.03", "C -2.10 -2.38 3.09 -0.99", "Si 2.60 -1.87 1.53 1.02", "C -2.22 -2.52 0.01 -1.02", "C 2.27 2.52 3.06 -1.06", "C -3.41 0.03 1.61 -1.03", "Si -1.16 3.22 6.10 1.08", "Si -1.17 3.23 3.01 1.08", "Si 1.45 3.19 4.60 1.07", "C 2.33 2.63 6.15 -1.07", "Si 1.46 3.23 1.52 1.07", "C -3.58 0.00 4.68 -1.07"]}}, "run_times": ["r²SCAN relaxations of a clean dipole's atoms and cell, in the DFT code, 3 runs (288 atoms): 276 to 400 s each on 8 vCPUs (AMD EPYC).", "r²SCAN band edges of a clean dipole, in the DFT code, 2 runs (288 atoms): 24 to 25 s each on 16 vCPUs (AMD EPYC).", "r²SCAN band edges of a clean dipole, in the DFT code (288 atoms): 17 s on one H200.", "r²SCAN single point of a clean dipole, with a search for lower electronic states, in the DFT code (288 atoms): 198 s on 8 vCPUs (AMD EPYC).", "HSE06 single point of a clean dipole, with a search for lower electronic states, in the DFT code (288 atoms): 19 s on one H200.", "dielectric-dependent r²SCAN hybrid single point of a clean dipole, with a search for lower electronic states, in the DFT code (288 atoms): 29 s on one H200.", "r²SCAN relaxations of the stacking fault alone, in the DFT code (12 atoms): 22 s on 8 vCPUs (AMD EPYC).", "a search for other forms of the cores, with the learned potential PET-MAD, 2 runs (288 atoms): 438 to 467 s each on 16 vCPUs (Intel Xeon).", "r²SCAN single point of the perfect supercell, with a search for lower electronic states, in the DFT code (288 atoms): 140 s on 8 vCPUs (AMD EPYC).", "HSE06 single point of the perfect supercell, with a search for lower electronic states, in the DFT code (288 atoms): 17 s on one H100.", "dielectric-dependent r²SCAN hybrid single point of the perfect supercell, with a search for lower electronic states, in the DFT code (288 atoms): 25 s on one H200."]}